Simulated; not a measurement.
{"material": "Immm LiC(101) on I-42d AgInTe₂(110)", "family": "junctions of semiconductors and insulators", "design": {"substrate": "AgInTe2", "film": "LiC", "fit": 1}, "method": "One abrupt interface between two stoichiometric slabs in vacuum, at 0 K, with the film strained to the substrate. Indices are on the axes of each space group's standard setting. Each crystal was relaxed beforehand in r²SCAN+rVV10 in VASP. The learned potential PET-MAD ranked its faces and endings, and with D3 chose the arrangement, and but for magnetic metals and some other magnets set the film's thinning and inner displacements and each slab's far face, which DFT holds as they are. r²SCAN+rVV10 in our DFT code (PAW, 480 eV, dipole correction) relaxed up to 6 Å on each side of the interface, and the same atoms of each slab alone, for up to three pairs of endings. The values are those of the pair with the highest work of separation less the cost of its two cuts, which is the potential's less what the bare slabs gain in DFT. Band edges are those of the unstrained bulk crystals in HSE06, plus any spin–orbit shift from r²SCAN in VASP, lined up by the atoms' potentials in each slab's middle, and followed to the interface along any field there.", "check_against_measurements": {"summary": "The valence offsets were compared with published measurements on 103 pairs, whatever face was measured, and the conduction offsets on 40, many of them derived from measured gaps. They were 0.91 and 0.93 eV off (root mean square). Half of the valence offsets were within 0.38 eV, but 19 missed by over 1 eV, and the worst by 3.9 eV. Sorted afterwards, those with a face that is said to be made neutral by a partly filled plane, or with a warning of a field, did no better than predicting no change, and those with a gap of over 6 eV were about 1.2 eV off. The work and the dipole are unchecked. About a fifth of the library was added after this comparison: most of its magnets, ordered alloys and semimetals, every crystal of over 24 atoms, and those with Pr, Nd or a noble gas.", "properties": {"valence offset": {"bar": "missed, with a mean error in a change of 0.92 eV, against a bar of 0.35 and 1.76 for predicting no change", "least_change_taken_as_resolved": "0.95 eV"}, "conduction offset": {"bar": "missed, with a mean error in a change of 0.70 eV, against a bar of 0.35 and 1.42 for predicting no change", "least_change_taken_as_resolved": "0.95 eV"}}}, "known_limit": "Our DFT code often warns that a k-mesh, which is shifted off Γ, lacks the crystal's symmetry. For 107 bulk crystals with that warning, the HSE06 gaps were within 0.1 eV of VASP's. Its effect on the slabs is untested.", "warnings": ["Nothing tests how far the two crystals would react in time, or whether this interface could be grown. Other faces, endings or oxygen contents can give very different values."], "caution": "Some of these results are doubtful; see the notes after them.", "substrate": {"formula": "AgInTe2", "space_group": "I-42d", "lattice_lengths_A": [6.496, 6.496, 12.691], "face": "(110)", "cells_in_the_ending": 1, "outer_planes_before_relaxing": "AgInTe₂, AgInTe₂ at 2.3 Å", "on_the_relaxed_bare_face": "each element's outermost atom lies at a depth of 0.0 Å for Te, 1.2 Å for In and 1.2 Å for Ag", "hse06_gap_eV": 0.8, "r2scan_rvv10_gap_without_spin_orbit_coupling_eV": 0.55, "spin_orbit_coupling_included": true, "bare_ionisation_energy_eV": 5.24, "bare_electron_affinity_eV": 4.44}, "film": {"formula": "LiC", "space_group": "Immm", "lattice_lengths_A": [3.582, 4.812, 5.329], "face": "(101)", "cells_in_the_ending": 1, "outer_planes_before_relaxing": "Li, C₂ at 0.7 Å, Li at 1.4 Å, Li at 3.0 Å", "on_the_relaxed_bare_face": "each element's outermost atom lies at a depth of 0.0 Å for Li and 0.6 Å for C", "note": "The lattice lengths are the unstrained crystal's, and the bare levels the strained film's.", "hse06_gap_eV": 4.64, "r2scan_rvv10_gap_without_spin_orbit_coupling_eV": 3.68, "spin_orbit_coupling_included": false, "bare_ionisation_energy_eV": 6.09, "bare_electron_affinity_eV": 1.44}, "fit": "4 cells of LiC(101) on 1 of AgInTe₂(110), with [1-1-1] along [1-11], in 58.3 Å² and 152 atoms; the film is strained by −1.2% and −4.5% in the plane and +1.3% along its normal", "values": {"valence_offset_eV": -2.69, "conduction_offset_eV": 1.16, "work_of_separation_J_per_m2": 0.34, "shortest_distance_across_A": 2.19, "interface_dipole_eV": -1.84, "alignment": "straddling (type I), with the lower conduction edge in AgInTe₂ and the higher valence edge in AgInTe₂"}, "standard_errors": {}, "definitions": {"valence_offset_eV": "The film's valence edge less the substrate's.", "conduction_offset_eV": "The film's conduction edge less the substrate's.", "work_of_separation_J_per_m2": "The energy to part the interface into two relaxed slabs, with the film still strained.", "shortest_distance_across_A": "The shortest distance between an atom of the substrate and one of the film.", "interface_dipole_eV": "How far joining raises the film's levels against the substrate's, from where a common vacuum level puts them."}, "search": ["the learned potential PET-MAD, with D3's dispersion, relaxed 32 placings, and has a work of separation of 0.39 J/m² for this one", "AgInTe₂ ends, before relaxing and in one cell of its face, in AgInTe₂, AgInTe₂ at 2.3 Å", "LiC ends, before relaxing and in one cell of its face, in Li, C₂ at 0.7 Å, Li at 1.4 Å, Li at 3.0 Å"], "other_endings": [], "bonding": "shortest distance across 2.19 Å (C–Ag, the film's atom first); contacts within 1.17 times their covalent radii and 0.7 Å of both atoms' shortest: C–Ag 1.7 per nm² at 2.19 Å, C–In 1.7 per nm² at 2.25 Å, Li–Te 5.1 per nm² at 2.75–2.94 Å", "structure": {"cell_A": [[7.834, 0.0, 0.0], [-2.446, 7.442, 0.0], [0.0, 0.0, 56.0]], "symbols": "Te Ag In Te Te Ag In Te Te Ag In Te Te Ag In Te Te Ag In Te Te Ag In Te Te Ag In Te Te Ag In Te Te Ag In Te Te Ag In Te Li C C Li Li C C Li Li C C Li Li C C Li Li C C Li Li C C Li Li C C Li Li C C Li Li C C Li Li C C Li Li C C Li Li C C Li Li C C Li Li C C Li Li C C Li Li C C Li Li C C Li Li C C Li Li C C Li Li C C Li Li C C Li Li C C Li Li C C Li Li C C Li Li C C Li Li C C Li Li C C Li Li C C Li", "substrate_atoms": 40, "positions_from_the_learned_potential_A": [[3.86, 2.85, 7.01], [3.36, 0.16, 7.76], [6.21, 4.16, 7.71], [-1.25, 6.55, 6.51], [2.86, 6.51, 9.34], [-2.17, 7.15, 9.03], [2.59, 3.72, 9.33], [0.02, 2.61, 9.34], [-1.17, 6.5, 11.56], [-1.22, 3.72, 11.58], [3.92, 0.0, 11.58], [3.99, 2.81, 11.6], [0.07, 2.81, 13.86], [2.69, 3.72, 13.88], [0.0, 0.0, 13.88], [2.74, 6.5, 13.9], [3.97, 2.77, 16.16], [3.92, 0.0, 16.18], [-1.22, 3.72, 16.18], [-1.15, 6.53, 16.2], [2.77, 6.53, 18.45], [0.0, 0.0, 18.47], [2.69, 3.72, 18.47], [0.05, 2.77, 18.49], [-1.17, 6.5, 20.75], [-1.22, 3.72, 20.77], [3.92, 0.0, 20.77], [3.99, 2.81, 20.79], [0.07, 2.81, 23.05], [2.69, 3.72, 23.07], [0.0, 0.0, 23.07], [2.74, 6.5, 23.09], [3.96, 2.82, 25.38], [3.84, 0.06, 25.26], [6.6, 3.76, 25.33], [-1.2, 6.56, 25.43], [2.65, 6.66, 27.55], [-2.39, 7.33, 27.88], [2.62, 3.92, 27.57], [0.03, 2.79, 27.62], [-0.32, 1.72, 49.49], [5.48, 2.42, 48.9], [6.21, 3.43, 48.91], [4.15, 4.15, 48.16], [5.98, 2.83, 46.64], [-0.01, 3.56, 45.89], [5.86, 0.85, 45.89], [-0.13, 1.58, 45.15], [4.39, 3.98, 43.63], [7.46, 0.98, 42.9], [0.35, 2.0, 42.89], [6.11, 2.73, 42.16], [0.1, 1.41, 40.62], [5.86, 2.14, 39.89], [6.59, 3.15, 39.88], [4.51, 3.88, 39.15], [6.33, 2.57, 37.61], [0.34, 3.3, 36.87], [6.21, 0.59, 36.87], [0.22, 1.32, 36.13], [4.73, 3.7, 34.63], [0.03, 0.69, 33.81], [0.74, 1.71, 33.79], [6.5, 2.48, 33.17], [0.28, 0.84, 31.54], [6.29, 1.85, 30.9], [-0.85, 2.87, 31.05], [5.33, 3.7, 29.88], [3.59, 1.72, 49.49], [1.57, 2.42, 48.9], [2.29, 3.43, 48.91], [0.23, 4.15, 48.16], [2.06, 2.83, 46.64], [3.91, 3.56, 45.89], [1.94, 0.85, 45.89], [3.79, 1.58, 45.15], [0.47, 3.98, 43.63], [3.54, 0.98, 42.9], [4.27, 2.0, 42.89], [2.19, 2.73, 42.16], [4.02, 1.41, 40.62], [1.94, 2.14, 39.89], [2.67, 3.15, 39.88], [0.59, 3.88, 39.15], [2.42, 2.57, 37.61], [4.26, 3.3, 36.87], [2.29, 0.59, 36.87], [4.14, 1.32, 36.13], [0.85, 3.7, 34.59], [3.87, 0.78, 33.91], [4.65, 1.74, 33.86], [2.58, 2.51, 33.03], [4.4, 1.24, 31.62], [3.03, 2.8, 30.79], [3.15, 3.18, 29.61], [0.96, 3.62, 30.28], [-1.55, 5.44, 49.49], [4.26, 6.14, 48.9], [4.98, 7.15, 48.91], [5.37, 0.43, 48.16], [4.76, 6.55, 46.64], [-1.23, 7.28, 45.89], [4.64, 4.57, 45.89], [-1.35, 5.3, 45.15], [5.61, 0.26, 43.63], [6.24, 4.71, 42.9], [-0.87, 5.72, 42.89], [4.89, 6.45, 42.16], [-1.12, 5.14, 40.62], [4.64, 5.86, 39.89], [5.36, 6.88, 39.88], [5.73, 0.16, 39.15], [5.11, 6.29, 37.61], [-0.88, 7.02, 36.87], [4.99, 4.31, 36.87], [-1.0, 5.04, 36.13], [5.98, 0.02, 34.62], [-1.26, 4.48, 33.92], [-0.5, 5.46, 33.89], [5.21, 6.11, 33.18], [-0.73, 4.91, 31.67], [5.23, 6.0, 30.92], [-2.0, 6.46, 29.92], [3.5, 7.35, 30.08], [2.37, 5.44, 49.49], [0.34, 6.14, 48.9], [1.07, 7.15, 48.91], [1.46, 0.43, 48.16], [0.84, 6.55, 46.64], [2.69, 7.28, 45.89], [0.72, 4.57, 45.89], [2.56, 5.3, 45.15], [1.7, 0.26, 43.63], [2.32, 4.71, 42.9], [3.05, 5.72, 42.89], [0.97, 6.45, 42.16], [2.79, 5.14, 40.62], [0.72, 5.86, 39.89], [1.45, 6.88, 39.88], [1.82, 0.16, 39.15], [1.19, 6.29, 37.61], [3.04, 7.02, 36.87], [1.07, 4.31, 36.87], [2.91, 5.04, 36.13], [2.05, 0.0, 34.63], [2.69, 4.44, 33.85], [3.37, 5.48, 33.92], [1.34, 6.23, 33.19], [3.23, 4.98, 31.6], [1.12, 5.59, 30.97], [1.7, 6.69, 31.05], [0.26, 6.68, 29.28]], "relaxed_positions_A": [[3.86, 2.85, 7.01], [3.36, 0.16, 7.76], [6.21, 4.16, 7.71], [-1.25, 6.55, 6.51], [2.86, 6.51, 9.34], [-2.17, 7.15, 9.03], [2.59, 3.72, 9.33], [0.02, 2.61, 9.34], [-1.17, 6.5, 11.56], [-1.22, 3.72, 11.58], [3.92, 0.0, 11.58], [3.99, 2.81, 11.6], [0.07, 2.81, 13.86], [2.69, 3.72, 13.88], [0.0, 0.0, 13.88], [2.74, 6.5, 13.9], [3.97, 2.77, 16.16], [3.92, 0.0, 16.18], [-1.22, 3.72, 16.18], [-1.15, 6.53, 16.2], [2.77, 6.53, 18.45], [0.0, 0.0, 18.47], [2.69, 3.72, 18.47], [0.05, 2.77, 18.49], [-1.17, 6.5, 20.75], [-1.22, 3.72, 20.77], [3.92, 0.0, 20.77], [3.99, 2.81, 20.79], [0.07, 2.81, 23.05], [2.69, 3.72, 23.07], [0.0, 0.0, 23.07], [2.74, 6.5, 23.09], [3.97, 2.84, 25.38], [3.84, 0.08, 25.22], [6.62, 3.76, 25.33], [-1.19, 6.57, 25.44], [2.65, 6.7, 27.53], [-2.35, 7.26, 27.9], [2.65, 3.95, 27.58], [0.06, 2.78, 27.62], [-0.31, 1.71, 49.53], [5.5, 2.41, 48.94], [6.22, 3.42, 48.95], [4.16, 4.13, 48.2], [5.99, 2.81, 46.68], [0.01, 3.54, 45.93], [5.87, 0.83, 45.92], [-0.12, 1.56, 45.19], [4.41, 3.96, 43.67], [7.47, 0.97, 42.93], [0.37, 1.98, 42.93], [6.12, 2.71, 42.19], [0.11, 1.4, 40.66], [5.87, 2.13, 39.92], [6.6, 3.14, 39.92], [4.53, 3.87, 39.18], [6.35, 2.56, 37.65], [0.36, 3.28, 36.91], [6.23, 0.57, 36.91], [0.23, 1.3, 36.17], [4.75, 3.69, 34.66], [0.03, 0.68, 33.84], [0.76, 1.68, 33.79], [6.49, 2.46, 33.19], [0.29, 0.83, 31.55], [6.28, 1.84, 30.91], [-0.86, 2.86, 31.06], [5.36, 3.72, 29.85], [3.61, 1.71, 49.53], [1.58, 2.41, 48.94], [2.3, 3.42, 48.95], [0.25, 4.13, 48.2], [2.08, 2.81, 46.68], [3.92, 3.54, 45.93], [1.96, 0.83, 45.92], [3.8, 1.56, 45.19], [0.49, 3.96, 43.67], [3.56, 0.97, 42.93], [4.28, 1.98, 42.93], [2.21, 2.71, 42.19], [4.03, 1.4, 40.66], [1.96, 2.13, 39.92], [2.68, 3.14, 39.92], [0.61, 3.87, 39.18], [2.43, 2.56, 37.65], [4.27, 3.28, 36.91], [2.31, 0.57, 36.91], [4.15, 1.3, 36.17], [0.86, 3.67, 34.61], [3.89, 0.75, 33.92], [4.64, 1.73, 33.89], [2.59, 2.5, 33.04], [4.4, 1.21, 31.63], [3.03, 2.78, 30.82], [3.13, 3.21, 29.65], [0.93, 3.64, 30.29], [-1.53, 5.43, 49.53], [4.27, 6.13, 48.94], [5.0, 7.14, 48.95], [5.39, 0.41, 48.2], [4.77, 6.53, 46.68], [-1.22, 7.26, 45.93], [4.65, 4.55, 45.92], [-1.34, 5.28, 45.19], [5.63, 0.24, 43.67], [6.25, 4.69, 42.93], [-0.86, 5.7, 42.93], [4.9, 6.43, 42.19], [-1.11, 5.12, 40.66], [4.65, 5.85, 39.92], [5.38, 6.86, 39.92], [5.75, 0.15, 39.18], [5.12, 6.28, 37.65], [-0.87, 7.0, 36.91], [5.0, 4.3, 36.91], [-0.99, 5.02, 36.17], [5.99, -0.01, 34.63], [-1.24, 4.44, 33.95], [-0.51, 5.45, 33.94], [5.23, 6.11, 33.22], [-0.74, 4.88, 31.73], [5.24, 5.99, 30.97], [-2.09, 6.45, 29.91], [3.49, 7.37, 30.06], [2.38, 5.43, 49.53], [0.36, 6.13, 48.94], [1.08, 7.14, 48.95], [1.47, 0.41, 48.2], [0.85, 6.53, 46.68], [2.7, 7.26, 45.93], [0.73, 4.55, 45.92], [2.58, 5.28, 45.19], [1.71, 0.24, 43.67], [2.33, 4.69, 42.93], [3.06, 5.7, 42.93], [0.99, 6.43, 42.19], [2.81, 5.12, 40.66], [0.73, 5.85, 39.92], [1.46, 6.86, 39.92], [1.83, 0.15, 39.18], [1.21, 6.28, 37.65], [3.05, 7.0, 36.91], [1.09, 4.3, 36.91], [2.93, 5.02, 36.17], [2.07, -0.01, 34.65], [2.69, 4.43, 33.88], [3.39, 5.45, 33.94], [1.33, 6.2, 33.2], [3.25, 4.97, 31.59], [1.07, 5.61, 31.0], [1.72, 6.66, 31.04], [0.29, 6.67, 29.24]], "largest_force_eV_per_A": 0.03}, "notes_on_the_results": {"warnings": ["The joined cell has rearranged, moving an atom of C in LiC by 1.3 Å, and another search could end elsewhere."]}, "run_times": ["structure search with the learned potential PET-MAD and D3 (152 atoms): 365 s on 16 vCPUs (Intel Xeon).", "r²SCAN+rVV10 potentials and edges of a bulk crystal in our DFT code, 2 runs (4 to 8 atoms): 5 to 6 s each on 16 vCPUs (AMD EPYC).", "HSE06 band edges of a bulk crystal in our DFT code, 2 runs (4 to 8 atoms): 4 to 16 s each on 16 vCPUs (AMD EPYC).", "r²SCAN+rVV10 relaxation of a slab in our DFT code, 3 runs (40 to 152 atoms): 39 to 282 s each on 16 vCPUs (AMD EPYC, Intel Xeon).", "r²SCAN+rVV10 single point of a slab in our DFT code, 3 runs (40 to 152 atoms): 36 to 339 s each on 16 vCPUs (Intel Xeon)."]}